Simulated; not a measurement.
{"material": "R3m MoS₂(0001) on I-42d CuBSe₂(101)", "family": "junctions of semiconductors and insulators", "design": {"substrate": "CuBSe2", "film": "MoS2 R3m", "fit": 1}, "method": "One abrupt interface between two stoichiometric slabs in vacuum, at 0 K, with the film strained to the substrate. Indices are on the axes of each space group's standard setting. Each crystal was relaxed beforehand in r²SCAN+rVV10 in VASP. The learned potential PET-MAD ranked its faces and endings, and with D3 chose the arrangement, and but for magnetic metals and some other magnets set the film's thinning and inner displacements and each slab's far face, which DFT holds as they are. r²SCAN+rVV10 in our DFT code (PAW, 480 eV, dipole correction) relaxed up to 6 Å on each side of the interface, and the same atoms of each slab alone, for up to three pairs of endings. The values are those of the pair with the highest work of separation less the cost of its two cuts, which is the potential's less what the bare slabs gain in DFT. Band edges are those of the unstrained bulk crystals in HSE06, plus any spin–orbit shift from r²SCAN in VASP, lined up by the atoms' potentials in each slab's middle, and followed to the interface along any field there.", "check_against_measurements": {"summary": "The valence offsets were compared with published measurements on 103 pairs, whatever face was measured, and the conduction offsets on 40, many of them derived from measured gaps. They were 0.91 and 0.93 eV off (root mean square). Half of the valence offsets were within 0.38 eV, but 19 missed by over 1 eV, and the worst by 3.9 eV. Sorted afterwards, those with a face that is said to be made neutral by a partly filled plane, or with a warning of a field, did no better than predicting no change, and those with a gap of over 6 eV were about 1.2 eV off. The work and the dipole are unchecked. About a fifth of the library was added after this comparison: most of its magnets, ordered alloys and semimetals, every crystal of over 24 atoms, and those with Pr, Nd or a noble gas.", "properties": {"valence offset": {"bar": "missed, with a mean error in a change of 0.92 eV, against a bar of 0.35 and 1.76 for predicting no change", "least_change_taken_as_resolved": "0.95 eV"}, "conduction offset": {"bar": "missed, with a mean error in a change of 0.70 eV, against a bar of 0.35 and 1.42 for predicting no change", "least_change_taken_as_resolved": "0.95 eV"}}}, "known_limit": "Our DFT code often warns that a k-mesh, which is shifted off Γ, lacks the crystal's symmetry. For 107 bulk crystals with that warning, the HSE06 gaps were within 0.1 eV of VASP's. Its effect on the slabs is untested.", "warnings": ["Nothing tests how far the two crystals would react in time, or whether this interface could be grown. Other faces, endings or oxygen contents can give very different values."], "substrate": {"formula": "CuBSe2", "space_group": "I-42d", "lattice_lengths_A": [5.273, 5.273, 9.643], "face": "(101)", "cells_in_the_ending": 1, "outer_planes_before_relaxing": "Cu, Se at 0.6 Å, Cu at 1.2 Å, Se at 1.9 Å", "on_the_relaxed_bare_face": "each element's outermost atom lies at a depth of 0.0 Å for Se, 0.3 Å for Cu and 1.9 Å for B", "hse06_gap_eV": 2.34, "r2scan_rvv10_gap_without_spin_orbit_coupling_eV": 1.66, "spin_orbit_coupling_included": true, "bare_ionisation_energy_eV": 5.24, "bare_electron_affinity_eV": 2.9}, "film": {"formula": "MoS2", "space_group": "R3m", "lattice_lengths_A": [3.178, 3.178, 18.608], "face": "(0001)", "cells_in_the_ending": 1, "outer_planes_before_relaxing": "S, Mo at 1.6 Å", "on_the_relaxed_bare_face": "each element's outermost atom lies at a depth of 0.0 Å for S and 1.6 Å for Mo", "note": "The lattice lengths are the unstrained crystal's, and the bare levels the strained film's.", "hse06_gap_eV": 1.41, "r2scan_rvv10_gap_without_spin_orbit_coupling_eV": 1.02, "spin_orbit_coupling_included": true, "bare_ionisation_energy_eV": 5.7, "bare_electron_affinity_eV": 4.29}, "fit": "10 cells of MoS₂(0001) on 3 of CuBSe₂(101), with [2-1-10] along [11-1], in 86.9 Å² and 216 atoms; the film is strained by +4.6% and −5.0% in the plane and +0.7% along its normal", "values": {"valence_offset_eV": -0.51, "conduction_offset_eV": -1.44, "work_of_separation_J_per_m2": 0.42, "shortest_distance_across_A": 2.25, "interface_dipole_eV": -0.05, "alignment": "staggered (type II), with the lower conduction edge in MoS₂ and the higher valence edge in CuBSe₂"}, "standard_errors": {}, "definitions": {"valence_offset_eV": "The film's valence edge less the substrate's.", "conduction_offset_eV": "The film's conduction edge less the substrate's.", "work_of_separation_J_per_m2": "The energy to part the interface into two relaxed slabs, with the film still strained.", "shortest_distance_across_A": "The shortest distance between an atom of the substrate and one of the film.", "interface_dipole_eV": "How far joining raises the film's levels against the substrate's, from where a common vacuum level puts them."}, "search": ["the learned potential PET-MAD, with D3's dispersion, relaxed 32 placings of 2 pairs of endings, and has a work of separation of 0.46 J/m² for this one", "CuBSe₂ ends, before relaxing and in one cell of its face, in Cu, Se at 0.6 Å, Cu at 1.2 Å, Se at 1.9 Å", "MoS₂ ends, before relaxing and in one cell of its face, in S, Mo at 1.6 Å"], "other_endings": ["in the same DFT with CuBSe₂ ending in Se, B at 0.4 Å, Se at 0.9 Å, B at 1.5 Å, which ranks 0.15 J/m² behind: valence offset +0.20 eV, conduction offset −0.74 eV, dipole +0.16 eV and work of separation 0.26 J/m², with a bare ionisation energy of 5.74 eV for CuBSe₂ and S–Se nearest across (its joined cell's furthest atom, of B, moved 0.78 Å)"], "bonding": "shortest distance across 2.25 Å (S–Cu, the film's atom first); contacts within 1.17 times their covalent radii and 0.7 Å of both atoms' shortest: S–Cu 3.5 per nm² at 2.25–2.34 Å", "structure": {"cell_A": [[-2.637, 5.495, 0.0], [-13.183, -5.495, 0.0], [0.0, 0.0, 56.0]], "symbols": "Se B Se B Se Cu Se Cu Se B Se B Se Cu Se Cu Se B Se B Se Cu Se Cu Se B Se B Se Cu Se Cu Se B Se B Se Cu Se Cu Se B Se B Se Cu Se Cu Se B Se B Se Cu Se Cu Se B Se B Se Cu Se Cu Se B Se B Se Cu Se Cu Se B Se B Se Cu Se Cu Se B Se B Se Cu Se Cu Se B Se B Se Cu Se Cu S Mo S S Mo S S Mo S S Mo S S Mo S S Mo S S Mo S S Mo S S Mo S S Mo S S Mo S S Mo S S Mo S S Mo S S Mo S S Mo S S Mo S S Mo S S Mo S S Mo S S Mo S S Mo S S Mo S S Mo S S Mo S S Mo S S Mo S S Mo S S Mo S S Mo S S Mo S S Mo S S Mo S S Mo S S Mo S S Mo S S Mo S S Mo S S Mo S S Mo S", "substrate_atoms": 96, "positions_from_the_learned_potential_A": [[-6.63, 0.52, 7.29], [-7.62, 1.99, 8.17], [-4.18, -1.68, 7.98], [-5.28, -0.08, 8.7], [-9.31, 1.63, 9.1], [-5.33, 3.47, 9.83], [-1.07, -0.43, 10.46], [-7.91, 1.29, 10.99], [-6.59, 3.1, 11.81], [-5.28, -0.84, 12.18], [-9.47, 0.86, 12.75], [-5.27, 2.55, 13.33], [-3.96, 4.12, 13.69], [-7.91, 0.44, 14.49], [-6.35, 2.13, 15.06], [-5.27, -1.68, 15.64], [-9.23, 0.13, 16.43], [-5.27, 1.7, 16.8], [-4.2, 3.39, 17.38], [-2.64, -0.41, 17.96], [-6.59, 1.16, 18.32], [-7.91, 2.97, 19.11], [-3.71, -0.84, 19.68], [-5.24, 0.85, 20.24], [-9.28, 2.64, 20.98], [-5.28, 4.24, 21.43], [-6.85, 0.42, 21.9], [-7.96, 2.12, 22.47], [-6.65, 3.69, 22.89], [-10.3, 0.22, 23.47], [-8.61, 1.59, 24.28], [-5.72, 2.68, 24.85], [-1.35, 0.52, 7.29], [-2.35, 1.99, 8.17], [-14.73, -1.68, 7.98], [-2.64, 5.41, 8.7], [-4.04, 1.63, 9.1], [-13.24, -2.02, 9.83], [-11.62, -0.43, 10.46], [-2.63, 1.29, 10.99], [-14.5, -2.4, 11.81], [-2.64, 4.66, 12.18], [-4.2, 0.86, 12.75], [-13.18, -2.94, 13.33], [-11.86, -1.37, 13.69], [-2.64, 0.44, 14.49], [-1.08, 2.13, 15.06], [-2.64, 3.82, 15.64], [-3.96, 0.13, 16.43], [-13.18, -3.8, 16.8], [-12.11, -2.1, 17.38], [-13.18, -0.41, 17.96], [-1.32, 1.16, 18.32], [-2.64, 2.97, 19.11], [-14.26, -0.84, 19.72], [-13.21, -4.66, 20.32], [-3.98, 2.69, 21.01], [-13.19, -1.29, 21.48], [-1.63, 0.45, 22.04], [-2.78, 2.15, 22.59], [-14.55, -1.82, 23.01], [-5.13, 0.21, 23.43], [-3.63, 1.68, 24.35], [-13.28, -2.66, 24.81], [-11.9, 0.52, 7.29], [-10.26, -3.5, 8.17], [-9.46, -1.68, 7.98], [-10.55, -0.08, 8.7], [-11.95, -3.86, 9.1], [-7.97, -2.02, 9.83], [-6.34, -0.43, 10.46], [-10.54, -4.21, 10.99], [-9.23, -2.4, 11.81], [-10.55, -0.84, 12.18], [-12.11, -4.64, 12.75], [-7.91, -2.94, 13.33], [-6.59, -1.37, 13.69], [-13.18, 0.44, 14.49], [-8.99, -3.37, 15.06], [-10.55, -1.68, 15.64], [-14.5, 0.13, 16.43], [-10.55, 1.7, 16.8], [-6.83, -2.1, 17.38], [-7.91, -0.41, 17.96], [-11.86, 1.16, 18.32], [-10.55, -2.53, 19.11], [-9.0, -0.85, 19.69], [-10.59, 0.8, 20.29], [-11.86, -2.83, 21.05], [-7.91, -1.29, 21.43], [-12.12, 0.4, 22.03], [-10.59, -3.37, 22.59], [-9.19, -1.83, 23.01], [-12.98, -5.23, 23.44], [-11.36, -3.87, 24.37], [-7.78, -2.56, 24.78], [-6.87, 3.16, 48.71], [-4.03, -0.51, 47.16], [-6.87, 3.16, 45.6], [-5.26, 2.2, 42.56], [-5.06, 4.03, 41.01], [-5.27, 2.21, 39.45], [-5.09, 4.04, 36.32], [-6.73, 3.11, 34.76], [-5.09, 4.04, 33.2], [-6.65, 3.06, 30.13], [-3.79, -0.61, 28.6], [-6.59, 3.06, 26.98], [-11.88, 0.41, 48.71], [-9.04, -3.26, 47.16], [-11.88, 0.41, 45.6], [-10.27, -0.54, 42.56], [-10.07, 1.28, 41.01], [-10.28, -0.54, 39.45], [-10.1, 1.29, 36.32], [-11.74, 0.37, 34.76], [-10.1, 1.29, 33.2], [-11.66, 0.33, 30.21], [-8.83, -3.35, 28.63], [-11.66, 0.32, 27.08], [-7.4, -2.34, 48.71], [-7.2, -0.51, 47.16], [-7.4, -2.34, 45.6], [-8.43, 2.2, 42.56], [-5.59, -1.47, 41.01], [-8.43, 2.21, 39.45], [-5.62, -1.46, 36.32], [-7.26, -2.38, 34.76], [-5.62, -1.46, 33.2], [-7.16, -2.42, 30.15], [-6.97, -0.59, 28.61], [-7.23, -2.41, 27.04], [-5.55, 0.41, 48.71], [-5.35, 2.24, 47.16], [-5.55, 0.41, 45.6], [-3.95, -0.54, 42.56], [-3.75, 1.28, 41.01], [-3.95, -0.54, 39.45], [-3.77, 1.29, 36.32], [-5.42, 0.37, 34.76], [-3.77, 1.29, 33.2], [-5.32, 0.32, 30.17], [-5.11, 2.15, 28.61], [-5.32, 0.31, 27.06], [-12.41, -5.08, 48.71], [-12.21, -3.26, 47.16], [-12.41, -5.08, 45.6], [-13.44, -0.54, 42.56], [-10.6, -4.21, 41.01], [-13.44, -0.54, 39.45], [-10.63, -4.21, 36.32], [-14.91, 0.37, 34.76], [-10.63, -4.21, 33.2], [-14.8, 0.33, 30.22], [-11.98, -3.34, 28.64], [-14.84, 0.31, 27.12], [-10.56, -2.34, 48.71], [-10.36, -0.51, 47.16], [-10.56, -2.34, 45.6], [-8.96, -3.29, 42.56], [-8.75, -1.47, 41.01], [-8.96, -3.29, 39.45], [-8.78, -1.46, 36.32], [-10.42, -2.38, 34.76], [-8.78, -1.46, 33.2], [-10.33, -2.42, 30.21], [-10.14, -0.6, 28.65], [-10.34, -2.4, 27.1], [-8.72, 0.41, 48.71], [-8.51, 2.24, 47.16], [-8.72, 0.41, 45.6], [-7.11, -0.54, 42.56], [-6.91, 1.28, 41.01], [-7.11, -0.54, 39.45], [-6.93, 1.29, 36.32], [-8.58, 0.37, 34.76], [-6.94, 1.29, 33.2], [-8.48, 0.35, 30.17], [-8.29, 2.14, 28.56], [-8.52, 0.29, 27.08], [-2.39, 0.41, 48.71], [-2.19, 2.24, 47.16], [-2.39, 0.41, 45.6], [-3.42, 4.95, 42.56], [-13.76, -4.21, 41.01], [-3.42, 4.95, 39.45], [-13.79, -4.21, 36.32], [-2.25, 0.37, 34.76], [-13.79, -4.21, 33.2], [-2.19, 0.32, 30.21], [-1.96, 2.15, 28.65], [-2.13, 0.32, 27.09], [-13.73, -2.34, 48.71], [-13.52, -0.51, 47.16], [-13.73, -2.34, 45.6], [-12.12, -3.29, 42.56], [-11.92, -1.47, 41.01], [-12.12, -3.29, 39.45], [-11.94, -1.46, 36.32], [-13.59, -2.38, 34.76], [-11.95, -1.46, 33.2], [-13.5, -2.42, 30.19], [-13.3, -0.6, 28.64], [-13.51, -2.43, 27.05], [-3.71, 3.16, 48.71], [-3.5, 4.98, 47.16], [-3.71, 3.16, 45.6], [-2.1, 2.2, 42.56], [-15.08, -1.47, 41.01], [-2.1, 2.21, 39.45], [-15.11, -1.46, 36.32], [-3.57, 3.11, 34.76], [-15.11, -1.46, 33.2], [-3.49, 3.06, 30.22], [-3.28, 4.9, 28.69], [-3.45, 3.11, 27.12]], "relaxed_positions_A": [[-6.63, 0.52, 7.29], [-7.62, 1.99, 8.17], [-4.18, -1.68, 7.98], [-5.28, -0.08, 8.7], [-9.31, 1.63, 9.1], [-5.33, 3.47, 9.83], [-1.07, -0.43, 10.46], [-7.91, 1.29, 10.99], [-6.59, 3.1, 11.81], [-5.28, -0.84, 12.18], [-9.47, 0.86, 12.75], [-5.27, 2.55, 13.33], [-3.96, 4.12, 13.69], [-7.91, 0.44, 14.49], [-6.35, 2.13, 15.06], [-5.27, -1.68, 15.64], [-9.23, 0.13, 16.43], [-5.27, 1.7, 16.8], [-4.2, 3.39, 17.38], [-2.64, -0.41, 17.96], [-6.59, 1.16, 18.32], [-7.91, 2.97, 19.11], [-3.71, -0.84, 19.68], [-5.25, 0.85, 20.24], [-9.28, 2.63, 20.97], [-5.28, 4.23, 21.42], [-6.84, 0.4, 21.91], [-7.96, 2.1, 22.45], [-6.65, 3.67, 22.88], [-10.3, 0.21, 23.46], [-8.59, 1.59, 24.29], [-5.73, 2.69, 24.83], [-1.35, 0.52, 7.29], [-2.35, 1.99, 8.17], [-14.73, -1.68, 7.98], [-2.64, 5.41, 8.7], [-4.04, 1.63, 9.1], [-13.24, -2.02, 9.83], [-11.62, -0.43, 10.46], [-2.63, 1.29, 10.99], [-14.5, -2.4, 11.81], [-2.64, 4.66, 12.18], [-4.2, 0.86, 12.75], [-13.18, -2.94, 13.33], [-11.86, -1.37, 13.69], [-2.64, 0.44, 14.49], [-1.08, 2.13, 15.06], [-2.64, 3.82, 15.64], [-3.96, 0.13, 16.43], [-13.18, -3.8, 16.8], [-12.11, -2.1, 17.38], [-13.18, -0.41, 17.96], [-1.32, 1.16, 18.32], [-2.64, 2.97, 19.11], [-14.26, -0.84, 19.72], [-13.22, -4.66, 20.33], [-3.98, 2.69, 21.02], [-13.19, -1.3, 21.47], [-1.64, 0.44, 22.05], [-2.79, 2.14, 22.6], [-14.55, -1.83, 23.0], [-5.14, 0.19, 23.45], [-3.64, 1.68, 24.38], [-13.29, -2.64, 24.83], [-11.9, 0.52, 7.29], [-10.26, -3.5, 8.17], [-9.46, -1.68, 7.98], [-10.55, -0.08, 8.7], [-11.95, -3.86, 9.1], [-7.97, -2.02, 9.83], [-6.34, -0.43, 10.46], [-10.54, -4.21, 10.99], [-9.23, -2.4, 11.81], [-10.55, -0.84, 12.18], [-12.11, -4.64, 12.75], [-7.91, -2.94, 13.33], [-6.59, -1.37, 13.69], [-13.18, 0.44, 14.49], [-8.99, -3.37, 15.06], [-10.55, -1.68, 15.64], [-14.5, 0.13, 16.43], [-10.55, 1.7, 16.8], [-6.83, -2.1, 17.38], [-7.91, -0.41, 17.96], [-11.86, 1.16, 18.32], [-10.55, -2.53, 19.11], [-9.0, -0.85, 19.7], [-10.6, 0.8, 20.29], [-11.86, -2.83, 21.05], [-7.9, -1.3, 21.42], [-12.12, 0.4, 22.05], [-10.6, -3.38, 22.59], [-9.2, -1.84, 23.01], [-12.99, -5.25, 23.43], [-11.38, -3.87, 24.38], [-7.74, -2.54, 24.74], [-6.9, 3.15, 48.77], [-4.06, -0.52, 47.22], [-6.9, 3.15, 45.66], [-5.3, 2.19, 42.62], [-5.09, 4.02, 41.07], [-5.3, 2.19, 39.51], [-5.12, 4.03, 36.38], [-6.76, 3.1, 34.82], [-5.12, 4.03, 33.26], [-6.66, 3.05, 30.12], [-3.78, -0.62, 28.59], [-6.57, 3.05, 26.97], [-11.91, 0.4, 48.77], [-9.07, -3.27, 47.22], [-11.91, 0.4, 45.66], [-10.31, -0.55, 42.62], [-10.1, 1.27, 41.07], [-10.31, -0.55, 39.51], [-10.13, 1.28, 36.38], [-11.77, 0.35, 34.82], [-10.13, 1.28, 33.26], [-11.66, 0.33, 30.2], [-8.82, -3.35, 28.64], [-11.66, 0.32, 27.08], [-7.43, -2.35, 48.77], [-7.23, -0.52, 47.22], [-7.43, -2.35, 45.66], [-8.46, 2.19, 42.62], [-5.62, -1.48, 41.07], [-8.46, 2.19, 39.51], [-5.65, -1.47, 36.38], [-7.29, -2.39, 34.82], [-5.65, -1.47, 33.26], [-7.15, -2.43, 30.14], [-6.97, -0.6, 28.6], [-7.24, -2.41, 27.03], [-5.58, 0.4, 48.77], [-5.38, 2.23, 47.22], [-5.59, 0.4, 45.66], [-3.98, -0.55, 42.62], [-3.78, 1.27, 41.07], [-3.98, -0.55, 39.51], [-3.8, 1.28, 36.38], [-5.45, 0.35, 34.82], [-3.8, 1.28, 33.26], [-5.32, 0.3, 30.15], [-5.1, 2.13, 28.62], [-5.31, 0.31, 27.05], [-12.44, -5.1, 48.77], [-12.24, -3.27, 47.22], [-12.44, -5.1, 45.66], [-13.47, -0.55, 42.62], [-10.63, -4.23, 41.07], [-13.47, -0.55, 39.51], [-10.66, -4.22, 36.38], [-14.94, 0.35, 34.82], [-10.66, -4.22, 33.26], [-14.8, 0.33, 30.22], [-11.97, -3.35, 28.64], [-14.84, 0.3, 27.12], [-10.59, -2.35, 48.77], [-10.39, -0.52, 47.22], [-10.6, -2.35, 45.66], [-8.99, -3.3, 42.62], [-8.79, -1.48, 41.07], [-8.99, -3.3, 39.51], [-8.81, -1.47, 36.38], [-10.46, -2.39, 34.82], [-8.81, -1.47, 33.26], [-10.33, -2.42, 30.21], [-10.13, -0.6, 28.66], [-10.34, -2.41, 27.1], [-8.75, 0.4, 48.77], [-8.55, 2.23, 47.22], [-8.75, 0.4, 45.66], [-7.14, -0.55, 42.62], [-6.94, 1.27, 41.07], [-7.14, -0.55, 39.51], [-6.97, 1.28, 36.38], [-8.61, 0.35, 34.82], [-6.97, 1.28, 33.26], [-8.47, 0.35, 30.16], [-8.29, 2.14, 28.55], [-8.52, 0.29, 27.07], [-2.42, 0.4, 48.77], [-2.22, 2.23, 47.22], [-2.42, 0.4, 45.66], [-3.45, 4.94, 42.62], [-13.8, -4.23, 41.07], [-3.45, 4.94, 39.51], [-13.82, -4.22, 36.38], [-2.28, 0.35, 34.82], [-13.82, -4.22, 33.26], [-2.19, 0.31, 30.21], [-1.95, 2.14, 28.66], [-2.12, 0.32, 27.09], [-13.76, -2.35, 48.77], [-13.56, -0.52, 47.22], [-13.76, -2.35, 45.66], [-12.15, -3.3, 42.62], [-11.95, -1.48, 41.07], [-12.15, -3.3, 39.51], [-11.98, -1.47, 36.38], [-13.62, -2.39, 34.82], [-11.98, -1.47, 33.26], [-13.5, -2.43, 30.19], [-13.29, -0.6, 28.64], [-13.5, -2.43, 27.06], [-3.74, 3.15, 48.77], [-3.54, 4.97, 47.22], [-3.74, 3.15, 45.66], [-2.13, 2.19, 42.62], [-15.11, -1.48, 41.07], [-2.13, 2.19, 39.51], [-15.14, -1.47, 36.38], [-3.6, 3.1, 34.82], [-15.14, -1.47, 33.26], [-3.49, 3.04, 30.22], [-3.27, 4.89, 28.7], [-3.45, 3.11, 27.13]], "largest_force_eV_per_A": 0.067}, "run_times": ["structure search with the learned potential PET-MAD and D3 (216 atoms): 354 s on 16 vCPUs (AMD EPYC).", "r²SCAN+rVV10 potentials and edges of a bulk crystal in our DFT code, 2 runs (3 to 8 atoms): 9 s each on 16 vCPUs (AMD EPYC).", "HSE06 band edges of a bulk crystal in our DFT code, 2 runs (3 to 8 atoms): 15 to 17 s each on 16 vCPUs (AMD EPYC).", "r²SCAN+rVV10 relaxation of a slab in our DFT code, 5 runs (96 to 216 atoms): 141 to 3,268 s each on 16 vCPUs (Intel Xeon).", "r²SCAN+rVV10 single point of a slab in our DFT code, 5 runs (96 to 216 atoms): 72 to 762 s each on 16 vCPUs (Intel Xeon)."]}